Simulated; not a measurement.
{"title": "Ordered monolayers of R–PO(OH)₂ (R = octyl) on bare Rh(111)", "method": "Plane-wave PAW DFT in VASP 6.6.1, at 0 K with no vibrations. rev-vdW-DF2 relaxed the structures, and r²SCAN+rVV10, optB88-vdW and BEEF-vdW are single points on those. The three vdW-DFs use VASP's recommended PAW datasets at 500 eV, and r²SCAN+rVV10 harder ones at 600 eV. The single points have real-space projectors, a dipole correction and on a metal a finer mesh of k-points than the relaxations. Smearing is Gaussian, of 0.15 eV on a metal and otherwise 0.03, and energies are extrapolated to none. At each density, rigid molecules with extended chains were packed from random starts, the learned potential PET-MAD-S with D3 relaxed and varied the best of those, and DFT relaxed the lowest few. The free molecule is the lowest of up to four conformers, with its chain extended.", "known_errors": "This kind of calculation missed our marks against measured monolayers, each of which was compared at its measured density, or else at the one with the lowest energy per molecule. For 33 layers the change of work function was off by 0.5 to 0.6 eV (69 to 87%, by the functional), mostly too negative, which is about as poor as guessing one value. Only 8 of those were measured from a clean face, and there rev-vdW-DF2 was off by 0.4 eV (56%). The tilts of 22 were off by 23° (109%), mostly too large. The thicknesses of 13 were off by 18%, and the densities of 18 by 19%, both mostly too small. The energies are unchecked. A second, harder search of 55 random layers found a packing over 0.1 eV lower for 3 of them, by up to 0.3 eV (16%). It moved their changes of work function, which depend strongly on the packing, by about 0.14 eV (12%) on average, and by up to 1.6 eV. Finer k-points moved 16 layers' energies by at most 0.02 eV (0.3% on average). The layer is a perfect crystal with at most three molecules in its cell, on a flat face. So small a cell can space the heads unevenly, which overstates a layer's crowding. A real layer has disordered chains, domains and pinholes, and may rebuild the face, as thiolates do on Cu, Ag and Au by binding adatoms. The search started from the stated form of the head, with acidic protons free to move, so another form may be lower. No barrier to forming the layer, or to its falling apart, was calculated. The energies leave out the entropy that a gas loses on binding, and any solvent, so they don't by themselves say which density forms. ", "face": {"name": "bare Rh(111)", "made": "The slab was cut from the bulk crystal, with 4 atomic layers. The lowest 2 are held at the bulk's places. It keeps the lattice constants of r²SCAN+rVV10, and was relaxed again in each layer's own cell.", "caveat": "In r²SCAN+rVV10 this slab is slightly lower with weak magnetic moments, which are probably an artefact of the functional."}, "molecule": {"formula": "C₈H₁₉O₃P", "smiles": "OP(=O)(O)CCCCCCCC", "R": "octyl"}, "equation": "R–PO(OH)₂ → RPO₃* + H₂", "notation": "* marks what is on the face, and a negative energy is downhill from the clean face and the gas. A tilt is from the face's normal, and the thickness runs from the clean face's highest atom to each molecule's highest, both other than H, and is averaged over the cell's molecules. The change of work function is that of the vacuum level over the face, against that under the slab.", "layers": [{"molecules_per_nm²": 4.6, "area_per_molecule_Å²": 21.7, "molecules_in_the_cell": 2, "k_points": "5×9", "energy_of_the_equation_per_molecule_eV": {"rev-vdW-DF2": -1.38, "r²SCAN+rVV10": -1.61, "optB88-vdW": -1.75, "BEEF-vdW": -0.66}, "energy_per_area_in_rev-vdW-DF2_eV_per_nm²": -6.3, "change_of_work_function_eV": {"rev-vdW-DF2": -1.17, "r²SCAN+rVV10": -0.95, "optB88-vdW": -1.1, "BEEF-vdW": -0.9}, "work_function_of_the_clean_slab_eV": {"rev-vdW-DF2": 5.46, "r²SCAN+rVV10": 5.25, "optB88-vdW": 5.46, "BEEF-vdW": 5.36}, "tilt_of_each_tail_degrees": [34, 38], "thickness_Å": 11.2, "gauche_bonds_within_the_cell's_tails": 0, "each_molecule's_bonds_to_the_face_Å": ["O–Rh 2.03, O–Rh 2.03, O–Rh 2.04", "O–Rh 2.01, O–Rh 2.03, O–Rh 2.04"], "packings_relaxed_with_the_potential": 80, "DFT's_other_packings_above_it_eV_per_molecule": [0.02, 0.05]}, {"molecules_per_nm²": 4.02, "area_per_molecule_Å²": 24.9, "molecules_in_the_cell": 1, "k_points": "8×9", "energy_of_the_equation_per_molecule_eV": {"rev-vdW-DF2": -1.4, "r²SCAN+rVV10": -1.63, "optB88-vdW": -1.77, "BEEF-vdW": -0.83}, "energy_per_area_in_rev-vdW-DF2_eV_per_nm²": -5.6, "change_of_work_function_eV": {"rev-vdW-DF2": -1.07, "r²SCAN+rVV10": -0.87, "optB88-vdW": -0.99, "BEEF-vdW": -0.8}, "work_function_of_the_clean_slab_eV": {"rev-vdW-DF2": 5.46, "r²SCAN+rVV10": 5.25, "optB88-vdW": 5.46, "BEEF-vdW": 5.36}, "tilt_of_each_tail_degrees": [44], "thickness_Å": 10.5, "gauche_bonds_within_the_cell's_tails": 0, "each_molecule's_bonds_to_the_face_Å": ["O–Rh 2.03, O–Rh 2.03, O–Rh 2.05"], "packings_relaxed_with_the_potential": 77, "DFT's_other_packings_above_it_eV_per_molecule": [0.0, 0.02]}, {"molecules_per_nm²": 3.22, "area_per_molecule_Å²": 31.1, "molecules_in_the_cell": 1, "k_points": "6×9", "energy_of_the_equation_per_molecule_eV": {"rev-vdW-DF2": -1.37, "r²SCAN+rVV10": -1.6, "optB88-vdW": -1.71, "BEEF-vdW": -0.89}, "energy_per_area_in_rev-vdW-DF2_eV_per_nm²": -4.4, "change_of_work_function_eV": {"rev-vdW-DF2": -0.86, "r²SCAN+rVV10": -0.69, "optB88-vdW": -0.79, "BEEF-vdW": -0.61}, "work_function_of_the_clean_slab_eV": {"rev-vdW-DF2": 5.46, "r²SCAN+rVV10": 5.25, "optB88-vdW": 5.46, "BEEF-vdW": 5.37}, "tilt_of_each_tail_degrees": [51], "thickness_Å": 9.5, "gauche_bonds_within_the_cell's_tails": 0, "each_molecule's_bonds_to_the_face_Å": ["O–Rh 2.02, O–Rh 2.03, O–Rh 2.07"], "packings_relaxed_with_the_potential": 74, "DFT's_other_packings_above_it_eV_per_molecule": [0.02, 0.08]}], "between_the_densities": {"molecules_per_nm²_with_the_lowest_energy_per_molecule": {"rev-vdW-DF2": 4.02, "r²SCAN+rVV10": 4.02, "optB88-vdW": 4.02, "BEEF-vdW": 3.22}, "one_density_is_within_0.05_eV_of_the_lowest_in_every_method": false, "energy_of_each_added_molecule_eV": {"from 3.22 to 4.02 per nm²": {"rev-vdW-DF2": -1.5, "r²SCAN+rVV10": -1.8, "optB88-vdW": -2.0, "BEEF-vdW": -0.6}, "from 4.02 to 4.60 per nm²": {"rev-vdW-DF2": -1.2, "r²SCAN+rVV10": -1.5, "optB88-vdW": -1.6, "BEEF-vdW": 0.5}}, "note": "An added molecule's energy is a small difference between two layers, which magnifies their errors several times."}, "structure_of_one_layer": {"molecules_per_nm²": 4.6, "cell_Å": [[-6.696, -6.959, 0.0], [4.018, -2.32, 0.0], [0.0, 0.0, 36.0]], "atoms_Å": ["Rh 2.68 -3.09 1.00 held", "Rh 0.00 -1.55 3.19 held", "Rh 1.34 -2.33 5.37", "Rh 2.68 -3.06 7.55", "Rh 0.00 -3.09 1.00 held", "Rh 1.34 -3.87 3.19 held", "Rh -1.34 -2.33 5.37", "Rh 0.02 -3.09 7.53", "Rh -2.68 -7.73 1.00 held", "Rh -5.36 -6.19 3.19 held", "Rh -4.01 -6.95 5.37", "Rh -2.71 -7.75 7.54", "Rh 1.34 -0.77 1.00 held", "Rh 2.68 -1.55 3.19 held", "Rh -0.00 0.00 5.37", "Rh 1.34 -0.77 7.50", "Rh -1.34 -5.41 1.00 held", "Rh 0.00 -6.19 3.19 held", "Rh -2.68 -4.64 5.41", "Rh -1.34 -5.40 7.57", "Rh -4.02 -5.41 1.00 held", "Rh -2.68 -6.19 3.19 held", "Rh -1.33 -6.96 5.37", "Rh -4.01 -5.43 7.55", "Rh -2.68 -3.09 1.00 held", "Rh -1.34 -3.87 3.19 held", "Rh -0.00 -4.65 5.40", "Rh -2.69 -3.10 7.57", "O -0.13 -7.79 9.58", "P -1.39 -7.02 10.07", "O -1.35 -5.54 9.60", "O -2.67 -7.76 9.57", "C -1.40 -7.09 11.87", "C -0.18 -6.45 12.53", "C -0.08 -6.81 14.01", "C 1.15 -6.23 14.71", "C 1.30 -6.68 16.16", "C 2.54 -6.13 16.86", "C 2.71 -6.64 18.29", "C 3.94 -6.08 18.99", "H -1.45 -8.16 12.11", "H -2.35 -6.64 12.22", "H 0.73 -6.78 11.99", "H -0.21 -5.35 12.39", "H -0.99 -6.48 14.54", "H -0.04 -7.91 14.10", "H 1.12 -5.12 14.67", "H 2.06 -6.52 14.15", "H 0.39 -6.40 16.73", "H 1.34 -7.79 16.18", "H 3.44 -6.38 16.27", "H 2.49 -5.02 16.87", "H 2.77 -7.75 18.26", "H 1.80 -6.40 18.88", "H 4.07 -6.51 20.00", "H 4.86 -6.31 18.42", "H 3.88 -4.99 19.10", "O 0.00 -2.97 9.54", "P -1.29 -2.27 10.05", "O -1.29 -0.78 9.58", "O -2.57 -3.02 9.60", "C -1.18 -2.32 11.84", "C 0.12 -1.69 12.37", "C 0.37 -2.09 13.83", "C 1.66 -1.53 14.41", "C 1.91 -2.02 15.84", "C 3.19 -1.49 16.47", "C 3.43 -2.04 17.88", "C 4.70 -1.49 18.54", "H -1.21 -3.40 12.09", "H -2.08 -1.86 12.27", "H 0.97 -2.00 11.74", "H 0.04 -0.59 12.28", "H -0.49 -1.77 14.45", "H 0.39 -3.19 13.89", "H 1.62 -0.43 14.41", "H 2.52 -1.81 13.77", "H 1.05 -1.75 16.48", "H 1.94 -3.13 15.84", "H 4.06 -1.75 15.83", "H 3.15 -0.39 16.51", "H 3.48 -3.14 17.84", "H 2.55 -1.80 18.52", "H 4.87 -1.95 19.53", "H 5.59 -1.69 17.92", "H 4.63 -0.40 18.68"]}, "run_times": ["rev-vdW-DF2 relaxation of a molecule in VASP, with the learned potential PET-MAD-S choosing the steps, 4 runs (31 atoms): 406 to 775 s each on 32 vCPUs (AMD EPYC).", "single points of a molecule in VASP, in rev-vdW-DF2, optB88-vdW, BEEF-vdW (31 atoms): 419 s on 32 vCPUs (AMD EPYC).", "single points of a molecule in VASP, in r²SCAN+rVV10 (31 atoms): 472 s on 32 vCPUs (AMD EPYC).", "rev-vdW-DF2 relaxation of a molecule in VASP, with the learned potential PET-MAD-S choosing the steps (2 atoms): 160 s on 8 vCPUs (AMD EPYC).", "single points of a molecule in VASP, in rev-vdW-DF2, optB88-vdW, BEEF-vdW (2 atoms): 206 s on 8 vCPUs (AMD EPYC).", "single points of a molecule in VASP, in r²SCAN+rVV10 (2 atoms): 183 s on 8 vCPUs (AMD EPYC).", "search over packings with the learned potential PET-MAD-S and D3 (86 atoms): 444 s on 32 vCPUs (AMD EPYC).", "rev-vdW-DF2 relaxation in VASP, with the learned potential PET-MAD-S choosing the steps, 3 runs (86 atoms): 2,412 to 3,709 s each on 32 vCPUs (AMD EPYC).", "rev-vdW-DF2 relaxation in VASP, with the learned potential PET-MAD-S choosing the steps, 13 runs (16 to 49 atoms): 808 to 2,600 s each on 16 vCPUs (AMD EPYC, Intel Xeon).", "single points in VASP, in rev-vdW-DF2, optB88-vdW, BEEF-vdW (86 atoms): 4,618 s on 32 vCPUs (Intel Xeon).", "single points in VASP, in r²SCAN+rVV10, 6 runs (16 to 86 atoms): 1,963 to 8,198 s each on 32 vCPUs (AMD EPYC, Intel Xeon).", "single points in VASP, in rev-vdW-DF2, with spin (86 atoms): 1,552 s on 32 vCPUs (AMD EPYC).", "single points in VASP, in rev-vdW-DF2, optB88-vdW, BEEF-vdW, 7 runs (16 to 49 atoms): 1,677 to 5,401 s each on 16 vCPUs (AMD EPYC, Intel Xeon).", "search over packings with the learned potential PET-MAD-S and D3, 2 runs (45 to 49 atoms): 241 to 415 s each on 16 vCPUs (AMD EPYC).", "single points in VASP, in rev-vdW-DF2, with spin, 2 runs (45 to 49 atoms): 1,203 to 2,029 s each on 16 vCPUs (AMD EPYC)."]}